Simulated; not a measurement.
{"formula": "Sr6SbP3", "space_group": "P2_1/m", "property": "band gap", "method": {"name": "HSE06, without phonons or spin–orbit coupling, but for the values that name the coupling", "program": "dft", "known_error": "In our tests on 150 semiconductors to which it gave 1 to 4 eV, HSE06 missed the measured gap by 0.3 eV on average, and was up to about 1 eV too narrow in ionic ones."}, "notes": ["The change that spin–orbit coupling makes to the gap is from HSE06 made self-consistent with it."], "structure": {"cell": {"a": 12.219, "b": 4.603, "c": 12.625, "beta": 106.86}, "sites": [["Sr", "2e", 0.0344, 0.25, 0.399], ["Sr", "2e", 0.099, 0.25, 0.941], ["Sr", "2e", 0.3787, 0.25, 0.5472], ["Sr", "2e", 0.5776, 0.25, 0.9104], ["Sr", "2e", 0.7015, 0.25, 0.2364], ["Sr", "2e", 0.7786, 0.25, 0.7253], ["Sb", "2e", 0.4396, 0.25, 0.3001], ["P", "2e", 0.0498, 0.25, 0.1693], ["P", "2e", 0.335, 0.25, 0.9165], ["P", "2e", 0.817, 0.25, 0.4886]], "relaxed_in": "r²SCAN+rVV10", "starting_structure": "a guess, made by putting other elements into another crystal's structure, and relaxing or resizing it with learned potentials"}, "values": {"band_gap_eV": 1.3, "gap_type": "direct", "valence_top_at": "Γ", "conduction_bottom_at": "Γ", "least_direct_gap_eV": 1.3, "band_gap_with_spin_orbit_eV": 1.27, "least_direct_gap_with_spin_orbit_eV": 1.27}, "ground_state": {"method": "r²SCAN+rVV10", "program": "dft", "energy_above_hull_meV_per_atom": 2, "band_gap_eV": 1.09, "band_gap_with_spin_orbit_eV": 1.06, "magnetic_order": "none"}, "run_times": {"this_property": ["HSE06 single point with band energies (20 atoms, 18 k-points, bands at 7 k-points): 35 s on 32 vCPUs (AMD EPYC).", "HSE06 single point (20 atoms, 8 k-points): 14 s on 16 vCPUs (AMD EPYC).", "HSE06+SOC single point (20 atoms, 8 k-points): 1.8 min on 16 vCPUs (AMD EPYC).", "Together these used 51 vCPU-minutes."]}}